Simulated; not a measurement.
{"title": "Ordered monolayers of R–SH (R = undecyl) on bare Cu₂O(111)", "method": "Plane-wave PAW DFT in VASP 6.6.1, at 0 K with no vibrations. rev-vdW-DF2 relaxed the structures, and r²SCAN+rVV10, optB88-vdW and BEEF-vdW are single points on those. The three vdW-DFs use VASP's recommended PAW datasets at 500 eV, and r²SCAN+rVV10 harder ones at 600 eV. The single points have real-space projectors, a dipole correction and on a metal a finer mesh of k-points than the relaxations. Smearing is Gaussian, of 0.15 eV on a metal and otherwise 0.03, and energies are extrapolated to none. At each density, rigid molecules with extended chains were packed from random starts, the learned potential PET-MAD-S with D3 relaxed and varied the best of those, and DFT relaxed the lowest few. The free molecule is the lowest of up to four conformers, with its chain extended. A second search on the potential began from the lowest arrangements of the heads and their protons that it had found with ethyl tails.", "known_errors": "This kind of calculation missed our marks against measured monolayers, each of which was compared at its measured density, or else at the one with the lowest energy per molecule. For 33 layers the change of work function was off by 0.5 to 0.6 eV (69 to 87%, by the functional), mostly too negative, which is about as poor as guessing one value. Only 8 of those were measured from a clean face, and there rev-vdW-DF2 was off by 0.4 eV (56%). The tilts of 22 were off by 23° (109%), mostly too large. The thicknesses of 13 were off by 18%, and the densities of 18 by 19%, both mostly too small. The energies are unchecked. A second, harder search of 55 random layers found a packing over 0.1 eV lower for 3 of them, by up to 0.3 eV (16%). It moved their changes of work function, which depend strongly on the packing, by about 0.14 eV (12%) on average, and by up to 1.6 eV. Finer k-points moved 16 layers' energies by at most 0.02 eV (0.3% on average). The layer is a perfect crystal with at most three molecules in its cell, on a flat face. So small a cell can space the heads unevenly, which overstates a layer's crowding. A real layer has disordered chains, domains and pinholes, and may rebuild the face, as thiolates do on Cu, Ag and Au by binding adatoms. The search started from the stated form of the head, with acidic protons free to move, so another form may be lower. No barrier to forming the layer, or to its falling apart, was calculated. The energies leave out the entropy that a gas loses on binding, and any solvent, so they don't by themselves say which density forms. ", "face": {"name": "bare Cu₂O(111)", "made": "The slab was cut from the bulk crystal, with 4 trilayers, of which the lowest 2 are held. Its back is bare and relaxed. It keeps the lattice constants of r²SCAN+rVV10, and was relaxed again in each layer's own cell.", "reference": "In some cells the clean face takes another form, which in rev-vdW-DF2 lowers its energy by 0.13 eV per nm², and changes its work function by -0.13 eV. The energies and changes of work function all count from that form, whose gain per area and vacuum level are from runs in one such cell.", "caveat": "This is the stoichiometric face, whose singly bonded Cu have sunk sideways, 1.6 Å from their sites, and move easily. A face without them may be more stable, and wasn't tried."}, "molecule": {"formula": "C₁₁H₂₄S", "smiles": "SCCCCCCCCCCC", "R": "undecyl"}, "equation": "R–SH → RS* + H*", "notation": "* marks what is on the face, and a negative energy is downhill from the clean face and the gas. The H* is on one of the face's anions. A tilt is from the face's normal, and the thickness runs from the clean face's highest atom to each molecule's highest, both other than H, and is averaged over the cell's molecules. The change of work function is that of the vacuum level over the face, against that under the slab. It leaves out band bending.", "layers": [{"molecules_per_nm²": 4.84, "area_per_molecule_Å²": 20.7, "molecules_in_the_cell": 3, "k_points": "2×3", "energy_of_the_equation_per_molecule_eV": {"rev-vdW-DF2": -2.51, "r²SCAN+rVV10": -2.65, "optB88-vdW": -2.92, "BEEF-vdW": -2.09}, "energy_per_area_in_rev-vdW-DF2_eV_per_nm²": -12.2, "change_of_work_function_eV": {"rev-vdW-DF2": -1.55, "r²SCAN+rVV10": -1.57, "optB88-vdW": -1.55, "BEEF-vdW": -1.45}, "tilt_of_each_tail_degrees": [32, 33, 34], "thickness_Å": 13.4, "gauche_bonds_within_the_cell's_tails": 0, "each_molecule's_bonds_to_the_face_Å": ["S–Cu 2.16, S–Cu 2.17", "S–Cu 2.15, S–Cu 2.16", "S–Cu 2.14, S–Cu 2.19"], "packings_relaxed_with_the_potential": 461, "DFT's_other_packings_above_it_eV_per_molecule": [0.06, 0.12], "doubts": ["Some of these results are doubtful; see the notes after them."], "notes_on_the_results": {"doubts": ["The molecules have pulled 2 Cu a cell out of the face, so they may go on to etch it."]}}, {"molecules_per_nm²": 3.23, "area_per_molecule_Å²": 31.0, "molecules_in_the_cell": 1, "k_points": "3×3", "energy_of_the_equation_per_molecule_eV": {"rev-vdW-DF2": -2.49, "r²SCAN+rVV10": -2.66, "optB88-vdW": -2.86, "BEEF-vdW": -2.24}, "energy_per_area_in_rev-vdW-DF2_eV_per_nm²": -8.0, "change_of_work_function_eV": {"rev-vdW-DF2": -1.28, "r²SCAN+rVV10": -1.25, "optB88-vdW": -1.28, "BEEF-vdW": -1.16}, "tilt_of_each_tail_degrees": [51], "thickness_Å": 10.4, "gauche_bonds_within_the_cell's_tails": 0, "each_molecule's_bonds_to_the_face_Å": ["S–Cu 2.17, S–Cu 2.18"], "packings_relaxed_with_the_potential": 189, "DFT's_other_packings_above_it_eV_per_molecule": [0.04, 0.22], "notes_on_the_results": {"doubts": ["One of the face's Cu has moved by 1.7 Å under the layer, and the values include that change of the face."]}}], "between_the_densities": {"molecules_per_nm²_with_the_lowest_energy_per_molecule": {"rev-vdW-DF2": 4.84, "r²SCAN+rVV10": 3.23, "optB88-vdW": 4.84, "BEEF-vdW": 3.23}, "one_density_is_within_0.05_eV_of_the_lowest_in_every_method": false, "energy_of_each_added_molecule_eV": {"from 3.23 to 4.84 per nm²": {"rev-vdW-DF2": -2.6, "r²SCAN+rVV10": -2.6, "optB88-vdW": -3.0, "BEEF-vdW": -1.8}}, "note": "An added molecule's energy is a small difference between two layers, which magnifies their errors several times."}, "structure_of_one_layer": {"molecules_per_nm²": 4.84, "cell_Å": [[0.0, 10.362, 0.0], [-5.982, 0.0, 0.0], [0.0, 0.0, 42.0]], "atoms_Å": ["O -5.47 6.92 1.00 held", "Cu -2.01 4.68 2.22 held", "Cu -0.87 7.84 1.72 held", "Cu -4.03 7.78 1.63 held", "Cu -5.60 5.26 1.69 held", "O -2.49 8.65 2.11 held", "O -3.14 5.58 3.47 held", "Cu -2.94 8.86 3.91 held", "Cu -4.65 6.40 4.16 held", "Cu -1.66 6.41 4.21 held", "Cu -0.22 9.05 4.25 held", "O -0.15 7.29 4.84 held", "O -3.22 9.01 5.77", "Cu -0.24 7.24 6.69", "Cu -4.70 9.87 6.51", "Cu -1.72 9.89 6.47", "Cu -3.25 7.29 6.47", "O -3.23 5.59 7.23", "O -0.35 7.17 8.56", "Cu -3.40 5.27 9.08", "Cu -0.29 9.61 11.03", "Cu -4.69 7.99 9.00", "Cu 1.08 6.48 11.28", "O -2.95 8.68 9.32", "O -2.48 1.74 1.00 held", "Cu -5.00 9.86 2.22 held", "Cu -3.86 2.66 1.72 held", "Cu -1.04 2.60 1.63 held", "Cu -2.60 0.08 1.69 held", "O -5.48 3.47 2.11 held", "O -0.15 0.39 3.47 held", "Cu -5.93 3.68 3.91 held", "Cu -1.66 1.22 4.16 held", "Cu -4.65 1.23 4.21 held", "Cu -3.21 3.87 4.25 held", "O -3.14 2.11 4.84 held", "O -0.24 3.85 5.76", "Cu -3.18 2.04 6.70", "Cu -1.77 4.71 6.45", "Cu -4.69 4.70 6.45", "Cu -0.22 2.12 6.51", "O -0.22 0.36 7.20", "O -3.23 1.99 8.57", "Cu 0.05 11.13 9.02", "Cu -4.79 3.11 8.71", "Cu -1.72 3.10 8.73", "Cu -3.08 10.50 8.81", "O -0.30 4.21 9.19", "S 0.14 11.73 11.10", "C 1.85 11.55 11.81", "C 1.80 11.76 13.32", "C 3.14 11.47 13.98", "C 3.14 11.74 15.49", "C 4.48 11.44 16.16", "C 4.51 11.77 17.65", "C 5.86 11.47 18.32", "C 5.90 11.84 19.80", "C 7.24 11.54 20.48", "C 7.28 11.94 21.95", "C 8.61 11.63 22.63", "H 2.24 10.55 11.56", "H 2.48 12.30 11.31", "H 1.48 12.80 13.52", "H 1.02 11.10 13.75", "H 3.94 12.06 13.49", "H 3.41 10.41 13.80", "H 2.34 11.15 15.97", "H 2.88 12.80 15.66", "H 4.73 10.37 16.02", "H 5.29 12.00 15.64", "H 3.71 11.21 18.17", "H 4.26 12.84 17.79", "H 6.09 10.40 18.20", "H 6.66 12.02 17.78", "H 5.67 12.92 19.92", "H 5.09 11.30 20.34", "H 8.05 12.06 19.93", "H 7.46 10.46 20.38", "H 7.06 13.02 22.04", "H 6.46 11.42 22.49", "H 8.63 11.96 23.68", "H 8.83 10.55 22.61", "H 9.44 12.13 22.11", "S 2.21 4.65 11.11", "C 3.84 4.52 11.96", "C 3.76 4.78 13.46", "C 5.10 4.51 14.14", "C 5.11 4.80 15.64", "C 6.47 4.54 16.28", "C 6.52 4.87 17.77", "C 7.87 4.58 18.43", "C 7.91 4.95 19.91", "C 9.25 4.64 20.58", "C 9.30 5.02 22.06", "C 10.64 4.72 22.72", "H 4.18 3.49 11.76", "H 4.56 5.19 11.48", "H 3.45 5.83 13.62", "H 2.97 4.15 13.91", "H 5.89 5.10 13.63", "H 5.38 3.45 13.96", "H 4.34 4.19 16.14", "H 4.82 5.85 15.81", "H 6.75 3.48 16.14", "H 7.25 5.13 15.75", "H 5.73 4.30 18.30", "H 6.26 5.94 17.92", "H 8.11 3.51 18.30", "H 8.66 5.14 17.89", "H 7.68 6.02 20.03", "H 7.11 4.41 20.44", "H 10.06 5.17 20.04", "H 9.48 3.56 20.47", "H 9.07 6.10 22.16", "H 8.49 4.50 22.60", "H 10.66 5.03 23.78", "H 10.86 3.64 22.69", "H 11.46 5.24 22.21", "S -0.65 7.68 11.87", "C -0.45 8.07 13.67", "C 0.98 7.99 14.18", "C 1.06 8.29 15.68", "C 2.44 8.03 16.28", "C 2.51 8.35 17.77", "C 3.86 8.06 18.40", "C 3.92 8.41 19.89", "C 5.26 8.10 20.55", "C 5.32 8.47 22.03", "C 6.67 8.17 22.68", "C 6.71 8.51 24.17", "H -0.88 9.07 13.83", "H -1.09 7.35 14.21", "H 1.38 6.98 13.98", "H 1.62 8.69 13.61", "H 0.31 7.67 16.22", "H 0.77 9.34 15.86", "H 3.20 8.64 15.73", "H 2.72 6.97 16.11", "H 2.25 9.42 17.92", "H 1.72 7.78 18.30", "H 4.65 8.63 17.87", "H 4.11 6.99 18.27", "H 3.68 9.48 20.03", "H 3.12 7.85 20.42", "H 5.49 7.03 20.42", "H 6.06 8.65 20.01", "H 4.52 7.92 22.57", "H 5.09 9.54 22.15", "H 6.90 7.09 22.54", "H 7.46 8.72 22.14", "H 7.69 8.30 24.61", "H 6.49 9.58 24.33", "H 5.95 7.94 24.72", "H -0.34 5.13 8.83", "H -2.71 8.57 10.27", "H -1.16 7.68 8.84"]}, "run_times": ["rev-vdW-DF2 relaxation of a molecule in VASP, with the learned potential PET-MAD-S choosing the steps, 2 runs (36 atoms): 299 to 651 s each on 32 vCPUs (AMD EPYC).", "single points of a molecule in VASP, in rev-vdW-DF2, optB88-vdW, BEEF-vdW (36 atoms): 422 s on 32 vCPUs (AMD EPYC).", "single points of a molecule in VASP, in r²SCAN+rVV10 (36 atoms): 440 s on 32 vCPUs (AMD EPYC).", "search over packings with the learned potential PET-MAD-S and D3, 7 runs (75 to 156 atoms): 656 to 2,043 s each on 32 vCPUs (AMD EPYC, Intel Xeon).", "rev-vdW-DF2 relaxation in VASP, with the learned potential PET-MAD-S choosing the steps, 7 runs (60 to 156 atoms): 1,095 to 24,463 s each on 32 vCPUs (AMD EPYC, Intel Xeon).", "rev-vdW-DF2 relaxation in VASP, with the learned potential PET-MAD-S choosing the steps, 4 runs (24 to 48 atoms): 1,128 to 14,173 s each on 16 vCPUs (AMD EPYC).", "single points in VASP, in rev-vdW-DF2, optB88-vdW, BEEF-vdW, 2 runs (60 to 156 atoms): 958 to 1,548 s each on 32 vCPUs (AMD EPYC).", "single points in VASP, in r²SCAN+rVV10, 4 runs (24 to 156 atoms): 332 to 1,462 s each on 32 vCPUs (AMD EPYC).", "single points in VASP, in rev-vdW-DF2, with spin, 2 runs (60 to 156 atoms): 381 to 1,982 s each on 32 vCPUs (AMD EPYC).", "single points in VASP, in rev-vdW-DF2, optB88-vdW, BEEF-vdW, 2 runs (24 to 48 atoms): 1,032 to 2,073 s each on 16 vCPUs (AMD EPYC).", "search over packings with the learned potential PET-MAD-S and D3, 7 runs (33 to 60 atoms): 146 to 450 s each on 16 vCPUs (AMD EPYC, Intel Xeon)."]}